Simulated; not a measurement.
{"capacitor": "A film of polar (Pca2₁) Hf₀.₅Zr₀.₅O₂ (001), 8 cation planes thick, at the polar bulk's lattice, between Mo(110) electrodes, polarised upwards, with one O vacancy in the outermost layer at the top face", "model": "It's a periodic stack at 0 K, which starts as one domain with abrupt, coherent interfaces, though the search may move their outermost anions. One slab of the electrode joins the film's top to the next image's bottom, which shorts the capacitor. The cell's area is 79.2 Å², each plane has 6 of the film's cations, and the electrodes are strained onto it. The alloy is one ordered arrangement, with the same composition in every layer, so its gap can differ from a random alloy's. Unless a change is named, the film starts stoichiometric, with each face ending in half of a plane of O, one for each outermost cation. Polarisation is counted from the cubic fluorite's, with every O kept between its two planes of cations.", "method": "Plane-wave PAW DFT in VASP 6.6.1 at 520 eV, with 2 irreducible k-points, Gaussian smearing of 0.15 eV and no spin. For each face the learned potential PET-MAD proposed structures, from a basin-hopping search of the registry and the outermost atoms' places, at one orientation of the electrode. Where it found several low ones, they were ranked by three DFT steps each, in a film of 6 cation planes whose middle was held as in the bulk. The whole stack's atoms and its third cell vector were then relaxed in r²SCAN+rVV10, with PET-MAD proposing the steps. Every other method is a single point on that structure. In that relaxed stack PET-MAD tried 18 anions to take. After three DFT steps its best starts had 0.62 eV, 0.80 eV, 2.17 eV (from the unrelaxed site), 0.00 eV, 0.62 eV and 0.00 eV (from the unrelaxed site) over the one that was relaxed in r²SCAN+rVV10, as a neutral cell. The defect repeats every 79 Å² (1.3×10¹⁴ cm⁻²), with its nearest image 5.2 Å away. A defect can trade electrons with the electrodes, and a charged one is then a sheet of charge, which can cost more than a dilute one would. The O goes to O₂ at 0 K, with no zero-point energy or correction of the molecule's binding. Where atoms took each other's sites, the defect is given where it ended. The emptied site is carried with the cation planes beside it. The bands' shifts are those of the electrostatic potential at the cations. A barrier is the distance from the Fermi level to the film's band edge, extrapolated to its outermost cations along the straight line of the electrostatic potential at its middle's atoms, whose slope is the field. In a polar (001) fluorite that line is fitted with a tail from each face, which falls to 31% a plane, so its field is the one that the middle would have without the faces' distortions. r²SCAN+rVV10's edges are those of a crystal that repeats the film's middle, on a Γ-centred mesh and without spin–orbit coupling. A layer's offset is null where it lacks a fifth or more of the bulk's anions. The outermost layer has the O on both sides of the outermost cations.", "known_errors": "These energies have no measured values to be checked against. Faces of nearly the same energy can have very different barriers, and the search can miss a lower one. Between HfO₂, Hf₀.₅Zr₀.₅O₂ and ZrO₂ on one electrode, beyond the usual shift between those films, 30% of the barriers differed by over 0.25 eV (14% of their mean), and the worst by 2.5 eV, which can reverse the change on switching. So such a difference may come from the face that was found, and not from the film or electrode.", "numerical_checks": "The relaxation took 4 DFT points, and left a largest force of 0.023 eV/Å. A single point with spin ended with no moment over 0.05 µB.", "the_film's_bulk": {"lattice": "stress-free", "atoms_in_its_cell": 12, "that_cell's_r²SCAN+rVV10_edges_A": [5.245, 5.035, 5.057], "angles_deg": [90.0, 90.0, 90.0], "gaps_eV": {"r²SCAN+rVV10": 4.59, "PBEsol": 4.03, "LDA": 3.97, "RPBE": 4.14, "TASK": 5.33, "HSE06": 5.75}, "the_polar_phase's_r²SCAN+rVV10_polarisation_across_the_film_uC_per_cm2": 54.7, "its_PBEsol_optical_permittivity": 5.22}, "the_electrodes": {"crystal": "bcc Mo", "face": "Mo(110)", "r²SCAN+rVV10_bulk_a_b_c_A": [3.14, 3.14, 3.14], "principal_strains_to_fit_the_film_percent": [2.6, 0.7], "atomic_planes": 5, "atoms_in_its_first_plane": {"Mo": 11}}, "energy_to_make_it_eV": {"r²SCAN+rVV10": 4.32, "PBEsol": 4.02, "LDA": 4.45, "RPBE": 3.62, "the_methods_agree_in_sign": "yes", "PBEsol_on_a_finer_k-mesh": 4.03}, "without_the_defect": {"outcome": "It stays polar, with 98% of the bulk's polarisation across its middle.", "r²SCAN+rVV10_barriers_at_the_bottom_and_top_eV": {"for_electrons": [1.57, 1.49], "for_holes": [3.03, 3.11]}, "r²SCAN+rVV10_upward_field_MV_per_cm": -0.4}, "r²SCAN+rVV10_surroundings": {"the_emptied_site": {"height_above_the_bottom_cation_plane_A": 18.67, "its_nearest_atoms_before_A": "Mo 2.12; Hf 2.16; Mo 2.17; Zr 2.24; O 2.43; O 2.62; O 2.71; Mo 2.91", "and_after_A": "Mo 2.07; O 2.11; Mo 2.17; Zr 2.25; Hf 2.35; O 2.59; O 2.65; Mo 2.81"}, "electrons_that_the_electrode's_own_atoms_gain_at_the_bottom_and_top_by_Bader": [-0.02, 0.92], "cation_planes_from_the_bottom": {"height_A": [0.0, 2.5, 5.04, 7.57, 10.09, 12.61, 15.13, 17.6], "cations'_offset_above_their_layer's_anions_A": [null, 0.27, 0.29, 0.29, 0.29, 0.3, 0.3, null], "that_offset_in_the_bulk_A": [0.29, 0.29, 0.29, 0.29, 0.29, 0.29, 0.29, 0.29], "states_at_the_Fermi_level_per_eV_and_cation": [0.09, 0.0053, 0.00029, 2.4e-05, 5.8e-05, 0.0007, 0.0088, 0.18], "cations'_mean_Bader_charge_e": [2.45, 2.67, 2.67, 2.67, 2.67, 2.67, 2.66, 2.21], "that_offset_without_the_defect_A": [null, 0.27, 0.28, 0.28, 0.29, 0.29, 0.28, null], "the_defect's_shift_of_the_bands_against_the_Fermi_level_eV": [0.01, 0.04, 0.06, 0.08, 0.09, 0.08, 0.06, 0.09]}}, "r²SCAN+rVV10_structure": {"formula": "O95Hf24Zr24Mo55", "cell_A": [[5.245, 0.0, 0.0], [0.005, 15.105, 0.0], [1.504, 2.714, 31.569]], "only_these_atoms_are_printed": "those within 4.5 Å of the defect", "the_emptied_site_x_y_z_A": [1.19, 14.04, 18.67], "atoms_x_y_z_A": "Hf 5.07 15.09 15.17; Zr 2.52 12.77 15.19; O 3.21 0.83 15.50; O 0.62 1.75 15.58; O 1.00 11.51 15.76; O 3.80 11.24 16.35; O 3.96 13.75 16.50; O 1.31 13.96 16.56; Hf 0.04 12.44 17.37; Hf 0.17 2.66 17.58; Zr 2.77 0.12 17.61; O 2.12 2.05 17.80; O 4.72 0.79 17.86; O 1.68 11.52 18.33; Mo 2.11 2.31 19.96; Mo 0.70 10.42 20.00; Mo 4.87 0.84 20.01; Mo 3.00 11.99 20.03; Mo 0.07 13.28 20.23; Mo 2.52 14.61 20.27; Mo 1.62 12.50 22.25; Mo 1.12 0.24 22.27; Mo 4.01 13.92 22.28"}, "run_times": ["r²SCAN+rVV10 relaxation of the film's bulk crystal in VASP (12 atoms): 974 s on 32 vCPUs (AMD EPYC).", "r²SCAN+rVV10, PBEsol, LDA, RPBE, TASK band edges of the film's bulk crystal in VASP (12 atoms): 110 s on 32 vCPUs (AMD EPYC).", "HSE06 band edges of the film's bulk crystal in VASP (12 atoms): 2,856 s on 32 vCPUs (AMD EPYC).", "r²SCAN+rVV10 Berry phases and PBEsol optical permittivity of the film's bulk crystal in VASP (12 atoms): 1,084 s on 32 vCPUs (AMD EPYC).", "r²SCAN+rVV10 relaxation of an electrode's bulk crystal in VASP (2 atoms): 164 s on 16 vCPUs (AMD EPYC).", "r²SCAN+rVV10 relaxation and single points of a molecule in VASP (2 atoms): 313 s on 16 vCPUs (AMD EPYC).", "search for an interface's structure with the learned potential PET-MAD, 2 runs (127 atoms): 973 to 1,125 s each on 32 vCPUs (AMD EPYC).", "first relaxation of a capacitor with the learned potential PET-MAD, 8 runs (163 to 199 atoms): 22 to 30 s each on 8 vCPUs (AMD EPYC).", "r²SCAN+rVV10 relaxation of a capacitor in VASP, with steps from PET-MAD, 14 runs (163 to 199 atoms): 1,521 to 5,478 s each on 32 vCPUs (AMD EPYC, Intel Xeon).", "search for a defect's site with the learned potential PET-MAD, 3 runs (199 atoms): 124 to 148 s each on 32 vCPUs (AMD EPYC).", "r²SCAN+rVV10 single point of a capacitor in VASP, with Bader charges by critic2, 2 runs (198 to 199 atoms): 1,386 to 2,092 s each on 32 vCPUs (Intel Xeon).", "PBEsol, LDA, RPBE single points of a capacitor in VASP, 2 runs (198 to 199 atoms): 2,089 to 2,092 s each on 32 vCPUs (AMD EPYC).", "PBEsol single point of a capacitor in VASP, 2 runs (198 to 199 atoms): 1,332 to 1,428 s each on 32 vCPUs (AMD EPYC).", "r²SCAN+rVV10 single point of a capacitor with spin in VASP, 2 runs (198 to 199 atoms): 2,945 to 4,545 s each on 32 vCPUs (AMD EPYC).", "TASK single point of a capacitor in VASP (199 atoms): 3,344 s on 32 vCPUs (AMD EPYC).", "r²SCAN+rVV10 band edges and Berry phase of a crystal that repeats the film's middle in VASP (12 atoms): 83 s on 32 vCPUs (AMD EPYC)."]}